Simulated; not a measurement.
{"series": "Guests on Bi's site in BiSbTe3 (P2/m)", "what_changes": "the guest", "about": "These values are gathered from the members' own records, and the series may have further members that aren't given here. A pair of members is compared in the methods that have both. The methods disagree on it if two put it in opposite orders, each by more than any stated margin, and it's otherwise too close to tell if one is within that margin. Signs are counted likewise. A percentage is null where the mean size is within the margin. Agreement between methods doesn't show that they're right.", "quantities": [{"quantity": "the donor level, at which it stops being positive, in eV below the conduction-band bottom", "methods_and_checks": ["Each member is one guest atom in a supercell at one k-point, corrected for the cell's size, and usually by a larger cell in r²SCAN, which in narrow gaps has four. With VASP its structures were searched for in PBEsol and relaxed in r²SCAN, with rVV10 where that is named. The hybrids HSE06 and DD-RSH-CAM, in our DFT code, start mainly from those and from each other's, and r²SCAN's levels are set against HSE06's band edges, so the three aren't independent. Spin–orbit coupling is left out. Where an element has several sites, members may be on different ones. A value that isn't settled is left out, and the members' own records have further doubts. On 104 measured levels r²SCAN was 14% of the gap off on average, which passed our mark. It missed on 3d metals on a site and in Ge. On 105 measured levels HSE06 was 13% of the gap off on average, which passed our mark. It missed on 3d metals on a site, on interstitials and in Ge. On 98 measured levels DD-RSH-CAM was 16% of the gap off on average, which passed our mark. It missed on 3d metals on a site, on interstitials, in Ge, on single acceptors, on interstitial hydrogen and on 3d metals. The tests of the method as it's run here weren't blind: the calculation, and our rules for which values count, were refined after results on those cases had been seen, though nothing was fitted to them. In earlier blind tests against measurement, all three passed our mark on hydrogen and missed it on single donors, and r²SCAN passed it on 3d metals and missed it on single acceptors. A level in the gap is never negative, so the tally of signs says nothing here."], "members": [{"member": "Li", "note": "None is counted, though there may be one, in each method."}, {"member": "Be", "note": "None was found in each method."}, {"member": "B", "note": "None is counted, though there may be one, in each method."}, {"member": "C", "r²SCAN+rVV10": 0.35, "HSE06": 0.33, "DD-RSH-CAM": 0.3}, {"member": "Mg", "note": "None was found in each method."}, {"member": "Al", "note": "None is counted, though there may be one, in each method."}, {"member": "Si", "note": "It is (+1/−1) in r²SCAN+rVV10 and HSE06. None was found in DD-RSH-CAM.", "r²SCAN+rVV10": 0.54, "HSE06": 0.48}, {"member": "P", "note": "None was found in each method."}, {"member": "Ca", "note": "None was found in each method."}, {"member": "Sc", "note": "None was found in each method."}, {"member": "Ti", "note": "None was found in DD-RSH-CAM.", "r²SCAN+rVV10": 0.25, "HSE06": 0.57}, {"member": "V", "note": "None was found in r²SCAN+rVV10. None is counted, though there may be one, in HSE06 and DD-RSH-CAM."}, {"member": "Mn", "note": "None is counted, though there may be one, in each method."}, {"member": "Fe", "note": "None was found in r²SCAN+rVV10. None is counted, though there may be one, in HSE06 and DD-RSH-CAM."}, {"member": "Co", "note": "None is counted, though there may be one, in each method."}, {"member": "Ni", "note": "None is counted, though there may be one, in r²SCAN+rVV10 and HSE06. It isn't settled in DD-RSH-CAM."}, {"member": "Cu", "note": "None is counted, though there may be one, in each method."}, {"member": "Zn", "note": "None was found in each method."}, {"member": "Ga", "note": "None is counted, though there may be one, in each method."}, {"member": "Ge", "note": "None was found in each method."}, {"member": "As", "note": "None was found in each method."}, {"member": "Sr", "note": "None was found in each method."}, {"member": "Y", "note": "None was found in each method."}, {"member": "Zr", "note": "A hydrogen-like model gives it in each method.", "r²SCAN+rVV10": 0.0, "HSE06": 0.0, "DD-RSH-CAM": 0.0}, {"member": "Nb", "r²SCAN+rVV10": 0.28, "HSE06": 0.36, "DD-RSH-CAM": 0.31}, {"member": "Mo", "note": "None was found in HSE06 and DD-RSH-CAM. None is counted, though there may be one, in r²SCAN+rVV10."}, {"member": "Ru", "note": "None was found in each method."}, {"member": "Rh", "note": "None was found in each method."}, {"member": "Pd", "note": "None was found in DD-RSH-CAM. None is counted, though there may be one, in r²SCAN+rVV10 and HSE06."}, {"member": "Ag", "note": "None is counted, though there may be one, in each method."}, {"member": "Cd", "note": "None was found in each method."}, {"member": "In", "note": "None is counted, though there may be one, in r²SCAN+rVV10 and DD-RSH-CAM. It isn't settled in HSE06."}, {"member": "Sn", "note": "None was found in each method."}, {"member": "Ba", "note": "None was found in each method."}, {"member": "La", "note": "None was found in each method."}, {"member": "Ce", "note": "None was found in each method."}, {"member": "Gd", "note": "None was found in each method. Its 4f electrons are held in the core."}, {"member": "Er", "note": "None was found in each method. Its 4f electrons are held in the core."}, {"member": "Hf", "note": "A hydrogen-like model gives it in each method.", "r²SCAN+rVV10": 0.0, "HSE06": 0.0, "DD-RSH-CAM": 0.0}, {"member": "Ta", "r²SCAN+rVV10": 0.09, "HSE06": 0.11, "DD-RSH-CAM": 0.08}, {"member": "W", "note": "It is (+3/0) in r²SCAN+rVV10. None was found in DD-RSH-CAM.", "r²SCAN+rVV10": 0.54, "HSE06": 0.59}, {"member": "Re", "r²SCAN+rVV10": 0.17, "HSE06": 0.19, "DD-RSH-CAM": 0.11}, {"member": "Ir", "note": "None was found in each method."}, {"member": "Pt", "note": "It is (+1/−1) in HSE06.", "r²SCAN+rVV10": 0.24, "HSE06": 0.27, "DD-RSH-CAM": 0.26}, {"member": "Au", "note": "None is counted, though there may be one, in r²SCAN+rVV10. It isn't settled in HSE06 and DD-RSH-CAM."}, {"member": "Pb", "note": "None was found in each method."}], "agreement": {"margin": 0.05, "all methods": {"on_each_member's_sign": {"agree": 8, "disagree": 0, "too_close_to_tell": 2}, "on_each_pair's_order": {"agree": 34, "disagree": 2, "too_close_to_tell": 9}}, "HSE06 against r²SCAN+rVV10": {"on_each_member's_sign": {"agree": 8, "disagree": 0, "too_close_to_tell": 2}, "on_each_pair's_order": {"agree": 36, "disagree": 2, "too_close_to_tell": 7}, "mean_difference": 0.044, "mean_absolute_difference_as_percent_of_the_mean_size": 24.4, "mean_absolute_difference_in_changes_between_members_as_percent_of_their_mean_size": 43.4}, "DD-RSH-CAM against r²SCAN+rVV10": {"on_each_member's_sign": {"agree": 5, "disagree": 0, "too_close_to_tell": 2}, "on_each_pair's_order": {"agree": 16, "disagree": 0, "too_close_to_tell": 5}, "mean_difference": -0.01, "mean_absolute_difference_as_percent_of_the_mean_size": 15.0, "mean_absolute_difference_in_changes_between_members_as_percent_of_their_mean_size": 23.9}}}, {"quantity": "the acceptor level, at which it turns negative, in eV above the valence-band top", "methods_and_checks": ["Each member is one guest atom in a supercell at one k-point, corrected for the cell's size, and usually by a larger cell in r²SCAN, which in narrow gaps has four. With VASP its structures were searched for in PBEsol and relaxed in r²SCAN, with rVV10 where that is named. The hybrids HSE06 and DD-RSH-CAM, in our DFT code, start mainly from those and from each other's, and r²SCAN's levels are set against HSE06's band edges, so the three aren't independent. Spin–orbit coupling is left out. Where an element has several sites, members may be on different ones. A value that isn't settled is left out, and the members' own records have further doubts. On 104 measured levels r²SCAN was 14% of the gap off on average, which passed our mark. It missed on 3d metals on a site and in Ge. On 105 measured levels HSE06 was 13% of the gap off on average, which passed our mark. It missed on 3d metals on a site, on interstitials and in Ge. On 98 measured levels DD-RSH-CAM was 16% of the gap off on average, which passed our mark. It missed on 3d metals on a site, on interstitials, in Ge, on single acceptors, on interstitial hydrogen and on 3d metals. The tests of the method as it's run here weren't blind: the calculation, and our rules for which values count, were refined after results on those cases had been seen, though nothing was fitted to them. In earlier blind tests against measurement, all three passed our mark on hydrogen and missed it on single donors, and r²SCAN passed it on 3d metals and missed it on single acceptors. A level in the gap is never negative, so the tally of signs says nothing here."], "members": [{"member": "Li", "note": "A hydrogen-like model gives it in each method.", "r²SCAN+rVV10": 0.0, "HSE06": 0.0, "DD-RSH-CAM": 0.0}, {"member": "Be", "note": "A hydrogen-like model gives it in each method.", "r²SCAN+rVV10": 0.0, "HSE06": 0.0, "DD-RSH-CAM": 0.0}, {"member": "B", "note": "None is counted, though there may be one, in each method."}, {"member": "C", "r²SCAN+rVV10": 0.43, "HSE06": 0.53, "DD-RSH-CAM": 0.32}, {"member": "Mg", "note": "A hydrogen-like model gives it in each method.", "r²SCAN+rVV10": 0.0, "HSE06": 0.0, "DD-RSH-CAM": 0.0}, {"member": "Al", "note": "None is counted, though there may be one, in each method."}, {"member": "Si", "note": "It is (+1/−1) in r²SCAN+rVV10 and HSE06. A hydrogen-like model gives it in DD-RSH-CAM.", "r²SCAN+rVV10": 0.07, "HSE06": 0.15, "DD-RSH-CAM": 0.0}, {"member": "P", "note": "None was found in each method."}, {"member": "Ca", "note": "A hydrogen-like model gives it in each method.", "r²SCAN+rVV10": 0.0, "HSE06": 0.0, "DD-RSH-CAM": 0.0}, {"member": "Sc", "note": "None was found in each method."}, {"member": "Ti", "note": "None was found in r²SCAN+rVV10.", "HSE06": 0.62, "DD-RSH-CAM": 0.44}, {"member": "V", "note": "It isn't settled in HSE06 and DD-RSH-CAM.", "r²SCAN+rVV10": 0.11}, {"member": "Fe", "note": "It isn't settled in HSE06 and DD-RSH-CAM.", "r²SCAN+rVV10": 0.17}, {"member": "Cu", "note": "A hydrogen-like model gives it in each method.", "r²SCAN+rVV10": 0.0, "HSE06": 0.0, "DD-RSH-CAM": 0.0}, {"member": "Zn", "note": "A hydrogen-like model gives it in each method.", "r²SCAN+rVV10": 0.0, "HSE06": 0.0, "DD-RSH-CAM": 0.0}, {"member": "Ga", "note": "It is (0/−2) in HSE06 and DD-RSH-CAM.", "r²SCAN+rVV10": 0.37, "HSE06": 0.44, "DD-RSH-CAM": 0.32}, {"member": "Ge", "note": "A hydrogen-like model gives it in each method.", "r²SCAN+rVV10": 0.0, "HSE06": 0.0, "DD-RSH-CAM": 0.0}, {"member": "As", "note": "None was found in each method."}, {"member": "Sr", "note": "A hydrogen-like model gives it in each method.", "r²SCAN+rVV10": 0.0, "HSE06": 0.0, "DD-RSH-CAM": 0.0}, {"member": "Y", "note": "None was found in each method."}, {"member": "Zr", "note": "None is counted, though there may be one, in each method."}, {"member": "Nb", "r²SCAN+rVV10": 0.51, "HSE06": 0.52, "DD-RSH-CAM": 0.39}, {"member": "Mo", "note": "None was found in HSE06 and DD-RSH-CAM. None is counted, though there may be one, in r²SCAN+rVV10."}, {"member": "Ru", "note": "A hydrogen-like model gives it in r²SCAN+rVV10 and DD-RSH-CAM.", "r²SCAN+rVV10": 0.0, "HSE06": 0.03, "DD-RSH-CAM": 0.0}, {"member": "Rh", "note": "None was found in each method."}, {"member": "Pd", "note": "It is probably shallower than is given in r²SCAN+rVV10. A spread carrier makes it less sure in HSE06 and DD-RSH-CAM.", "r²SCAN+rVV10": 0.08, "HSE06": 0.12, "DD-RSH-CAM": 0.01}, {"member": "Ag", "note": "A hydrogen-like model gives it in each method.", "r²SCAN+rVV10": 0.0, "HSE06": 0.0, "DD-RSH-CAM": 0.0}, {"member": "Cd", "note": "A hydrogen-like model gives it in each method.", "r²SCAN+rVV10": 0.0, "HSE06": 0.0, "DD-RSH-CAM": 0.0}, {"member": "In", "note": "None is counted, though there may be one, in r²SCAN+rVV10 and DD-RSH-CAM. It isn't settled in HSE06."}, {"member": "Sn", "note": "A hydrogen-like model gives it in each method.", "r²SCAN+rVV10": 0.0, "HSE06": 0.0, "DD-RSH-CAM": 0.0}, {"member": "Ba", "note": "A hydrogen-like model gives it in each method.", "r²SCAN+rVV10": 0.0, "HSE06": 0.0, "DD-RSH-CAM": 0.0}, {"member": "La", "note": "None was found in each method."}, {"member": "Ce", "note": "None was found in each method."}, {"member": "Gd", "note": "None was found in each method. Its 4f electrons are held in the core."}, {"member": "Er", "note": "None was found in each method. Its 4f electrons are held in the core."}, {"member": "Hf", "note": "None is counted, though there may be one, in each method."}, {"member": "Ta", "note": "None is counted, though there may be one, in each method."}, {"member": "W", "note": "None was found in HSE06 and DD-RSH-CAM. None is counted, though there may be one, in r²SCAN+rVV10."}, {"member": "Re", "note": "None was found in HSE06 and DD-RSH-CAM.", "r²SCAN+rVV10": 0.58}, {"member": "Ir", "note": "None was found in each method."}, {"member": "Pt", "note": "It is (+1/−1) in HSE06.", "r²SCAN+rVV10": 0.44, "HSE06": 0.37, "DD-RSH-CAM": 0.22}, {"member": "Au", "note": "None is counted, though there may be one, in r²SCAN+rVV10. It isn't settled in HSE06 and DD-RSH-CAM."}, {"member": "Pb", "note": "A hydrogen-like model gives it in each method.", "r²SCAN+rVV10": 0.0, "HSE06": 0.0, "DD-RSH-CAM": 0.0}], "agreement": {"margin": 0.05, "all methods": {"on_each_member's_sign": {"agree": 5, "disagree": 0, "too_close_to_tell": 16}, "on_each_pair's_order": {"agree": 85, "disagree": 1, "too_close_to_tell": 124}}, "HSE06 against r²SCAN+rVV10": {"on_each_member's_sign": {"agree": 6, "disagree": 0, "too_close_to_tell": 14}, "on_each_pair's_order": {"agree": 95, "disagree": 1, "too_close_to_tell": 94}, "mean_difference": 0.013, "mean_absolute_difference_as_percent_of_the_mean_size": 21.1, "mean_absolute_difference_in_changes_between_members_as_percent_of_their_mean_size": 22.0}, "DD-RSH-CAM against r²SCAN+rVV10": {"on_each_member's_sign": {"agree": 4, "disagree": 0, "too_close_to_tell": 16}, "on_each_pair's_order": {"agree": 67, "disagree": 1, "too_close_to_tell": 122}, "mean_difference": -0.032, "mean_absolute_difference_as_percent_of_the_mean_size": 33.7, "mean_absolute_difference_in_changes_between_members_as_percent_of_their_mean_size": 33.4}}}, {"quantity": "formation energy from the elements at 0 K, with the Fermi level in mid-gap, in eV", "methods_and_checks": ["The guest comes from its element at 0 K, and any atom that it replaces returns to its own, so no compound limits their chemical potentials. The Fermi level is in the middle of HSE06's gap, and each method has its own lowest charge there. The elements have r²SCAN's structures and magnetic orders in each method, but for weak moments and moves worth under 0.05 eV, and any change that r²SCAN found in a larger supercell is added in each. Unless it's noted otherwise, the r²SCAN and rev-vdW-DF2 values are VASP's, shifted by our DFT code's difference from it on single points in r²SCAN. The HSE06 value comes from the same code and supercells as its levels, with no dispersion forces. The rev-vdW-DF2 value comes from single points in VASP on r²SCAN's structures and spins, at each charge within 0.5 eV of the lowest in r²SCAN. HSE06's and rev-vdW-DF2's formation energies haven't been checked against measurements."], "members": [{"member": "Li", "r²SCAN+rVV10": -1.13, "HSE06": -1.21, "rev-vdW-DF2": -0.95}, {"member": "Be", "r²SCAN+rVV10": 0.42, "HSE06": 0.3, "rev-vdW-DF2": 0.51}, {"member": "B", "r²SCAN+rVV10": 2.24, "HSE06": 2.14, "rev-vdW-DF2": 2.27}, {"member": "C", "r²SCAN+rVV10": 4.65, "HSE06": 4.66, "rev-vdW-DF2": 4.5}, {"member": "Mg", "r²SCAN+rVV10": -1.39, "HSE06": -1.45, "rev-vdW-DF2": -1.18}, {"member": "Al", "r²SCAN+rVV10": -0.25, "HSE06": -0.42, "rev-vdW-DF2": -0.25}, {"member": "Si", "r²SCAN+rVV10": 1.1, "HSE06": 1.02, "rev-vdW-DF2": 0.86}, {"member": "P", "r²SCAN+rVV10": 1.28, "HSE06": 1.18, "rev-vdW-DF2": 1.05}, {"member": "Ca", "r²SCAN+rVV10": -2.96, "HSE06": -2.9, "rev-vdW-DF2": -2.6}, {"member": "Sc", "note": "HSE06's value rests on elemental Sc, and a hybrid is poorly suited to a metal with partly filled d bands.", "r²SCAN+rVV10": -2.81, "HSE06": -2.97, "rev-vdW-DF2": -2.41}, {"member": "Ti", "note": "The charge in mid-gap is +1 in r²SCAN+rVV10, 0 in HSE06, +1 in rev-vdW-DF2. HSE06's value rests on elemental Ti, and a hybrid is poorly suited to a metal with partly filled d bands.", "r²SCAN+rVV10": -1.16, "HSE06": -1.52, "rev-vdW-DF2": -0.9}, {"member": "V", "r²SCAN+rVV10": -0.51, "rev-vdW-DF2": 0.3}, {"member": "Mn", "r²SCAN+rVV10": -0.56, "rev-vdW-DF2": 0.27}, {"member": "Fe", "r²SCAN+rVV10": 0.97, "rev-vdW-DF2": 1.33}, {"member": "Co", "note": "The charge in mid-gap is −1 in r²SCAN+rVV10, 0 in rev-vdW-DF2.", "r²SCAN+rVV10": 1.08, "rev-vdW-DF2": 1.25}, {"member": "Ni", "r²SCAN+rVV10": 0.86, "rev-vdW-DF2": 1.1}, {"member": "Cu", "r²SCAN+rVV10": 0.72, "HSE06": 0.28, "rev-vdW-DF2": 0.75}, {"member": "Zn", "r²SCAN+rVV10": -0.01, "HSE06": -0.25, "rev-vdW-DF2": 0.09}, {"member": "Ga", "r²SCAN+rVV10": 0.34, "HSE06": 0.14, "rev-vdW-DF2": 0.32}, {"member": "Ge", "r²SCAN+rVV10": 0.48, "HSE06": 0.4, "rev-vdW-DF2": 0.21}, {"member": "As", "r²SCAN+rVV10": 0.8, "HSE06": 0.76, "rev-vdW-DF2": 0.56}, {"member": "Sr", "r²SCAN+rVV10": -2.95, "HSE06": -2.9, "rev-vdW-DF2": -2.58}, {"member": "Y", "note": "HSE06's value rests on elemental Y, and a hybrid is poorly suited to a metal with partly filled d bands.", "r²SCAN+rVV10": -3.34, "HSE06": -3.45, "rev-vdW-DF2": -2.85}, {"member": "Zr", "note": "HSE06's value rests on elemental Zr, and a hybrid is poorly suited to a metal with partly filled d bands.", "r²SCAN+rVV10": -1.95, "HSE06": -2.08, "rev-vdW-DF2": -1.55}, {"member": "Nb", "note": "The charge in mid-gap is +1 in r²SCAN+rVV10, 0 in HSE06, +2 in rev-vdW-DF2. HSE06's value rests on elemental Nb, and a hybrid is poorly suited to a metal with partly filled d bands.", "r²SCAN+rVV10": 0.15, "HSE06": -0.08, "rev-vdW-DF2": 0.48}, {"member": "Mo", "note": "HSE06's value rests on elemental Mo, and a hybrid is poorly suited to a metal with partly filled d bands.", "r²SCAN+rVV10": 0.79, "HSE06": 0.45, "rev-vdW-DF2": 1.38}, {"member": "Ru", "note": "HSE06's value rests on elemental Ru, and a hybrid is poorly suited to a metal with partly filled d bands.", "r²SCAN+rVV10": 0.98, "HSE06": 0.35, "rev-vdW-DF2": 1.13}, {"member": "Rh", "note": "HSE06's value rests on elemental Rh, and a hybrid is poorly suited to a metal with partly filled d bands.", "r²SCAN+rVV10": 0.27, "HSE06": -0.35, "rev-vdW-DF2": 0.33}, {"member": "Pd", "note": "HSE06's value rests on elemental Pd, and a hybrid is poorly suited to a metal with partly filled d bands.", "r²SCAN+rVV10": 0.76, "HSE06": 0.28, "rev-vdW-DF2": 0.67}, {"member": "Ag", "r²SCAN+rVV10": 0.56, "HSE06": 0.25, "rev-vdW-DF2": 0.63}, {"member": "Cd", "r²SCAN+rVV10": -0.29, "HSE06": -0.36, "rev-vdW-DF2": -0.11}, {"member": "In", "r²SCAN+rVV10": -0.24, "rev-vdW-DF2": -0.02}, {"member": "Sn", "r²SCAN+rVV10": 0.01, "HSE06": -0.01, "rev-vdW-DF2": -0.11}, {"member": "Ba", "r²SCAN+rVV10": -2.81, "HSE06": -2.75, "rev-vdW-DF2": -2.44}, {"member": "La", "note": "HSE06's value rests on elemental La, and a hybrid is poorly suited to a metal with partly filled d bands.", "r²SCAN+rVV10": -3.4, "HSE06": -3.49, "rev-vdW-DF2": -2.88}, {"member": "Ce", "note": "HSE06's value rests on elemental Ce, and a hybrid is poorly suited to a metal with partly filled d bands.", "r²SCAN+rVV10": -3.2, "HSE06": -4.15, "rev-vdW-DF2": -2.34}, {"member": "Gd", "note": "The 4f electrons of Gd are held in the core, in the metal too, which may move all these values alike by some tenths of an eV. Its 4f electrons are held in the core.", "r²SCAN+rVV10": -3.28, "HSE06": -3.4, "rev-vdW-DF2": -2.75}, {"member": "Er", "note": "The 4f electrons of Er are held in the core, in the metal too, which may move all these values alike by some tenths of an eV. Its 4f electrons are held in the core.", "r²SCAN+rVV10": -3.19, "HSE06": -3.31, "rev-vdW-DF2": -2.68}, {"member": "Hf", "note": "HSE06's value rests on elemental Hf, and a hybrid is poorly suited to a metal with partly filled d bands.", "r²SCAN+rVV10": -1.7, "HSE06": -1.89, "rev-vdW-DF2": -1.33}, {"member": "Ta", "note": "HSE06's value rests on elemental Ta, and a hybrid is poorly suited to a metal with partly filled d bands.", "r²SCAN+rVV10": 0.47, "HSE06": 0.24, "rev-vdW-DF2": 0.69}, {"member": "W", "note": "HSE06's value rests on elemental W, and a hybrid is poorly suited to a metal with partly filled d bands.", "r²SCAN+rVV10": 1.92, "HSE06": 1.61, "rev-vdW-DF2": 2.28}, {"member": "Re", "note": "HSE06's value rests on elemental Re, and a hybrid is poorly suited to a metal with partly filled d bands.", "r²SCAN+rVV10": 2.12, "HSE06": 1.76, "rev-vdW-DF2": 2.44}, {"member": "Ir", "note": "HSE06's value rests on elemental Ir, and a hybrid is poorly suited to a metal with partly filled d bands.", "r²SCAN+rVV10": 0.73, "HSE06": 0.19, "rev-vdW-DF2": 0.81}, {"member": "Pt", "note": "HSE06's value rests on elemental Pt, and a hybrid is poorly suited to a metal with partly filled d bands.", "r²SCAN+rVV10": 0.77, "HSE06": 0.39, "rev-vdW-DF2": 0.71}, {"member": "Au", "r²SCAN+rVV10": 0.76, "rev-vdW-DF2": 0.83}, {"member": "Pb", "r²SCAN+rVV10": -0.32, "HSE06": -0.31, "rev-vdW-DF2": -0.2}], "agreement": {"margin": 0.1, "all methods": {"on_each_member's_sign": {"agree": 39, "disagree": 3, "too_close_to_tell": 4}, "on_each_pair's_order": {"agree": 888, "disagree": 48, "too_close_to_tell": 99}}, "rev-vdW-DF2 against r²SCAN+rVV10": {"on_each_member's_sign": {"agree": 41, "disagree": 2, "too_close_to_tell": 3}, "on_each_pair's_order": {"agree": 923, "disagree": 30, "too_close_to_tell": 82}, "mean_difference": 0.214, "mean_absolute_difference_as_percent_of_the_mean_size": 20.2, "mean_absolute_difference_in_changes_between_members_as_percent_of_their_mean_size": 16.0}, "HSE06 against r²SCAN+rVV10": {"on_each_member's_sign": {"agree": 35, "disagree": 1, "too_close_to_tell": 3}, "on_each_pair's_order": {"agree": 667, "disagree": 9, "too_close_to_tell": 65}, "mean_difference": -0.212, "mean_absolute_difference_as_percent_of_the_mean_size": 15.0, "mean_absolute_difference_in_changes_between_members_as_percent_of_their_mean_size": 11.0}}}, {"quantity": "its charge with the Fermi level in mid-gap", "methods_and_checks": ["Each member is one guest atom in a supercell at one k-point, corrected for the cell's size, and usually by a larger cell in r²SCAN, which in narrow gaps has four. With VASP its structures were searched for in PBEsol and relaxed in r²SCAN, with rVV10 where that is named. The hybrids HSE06 and DD-RSH-CAM, in our DFT code, start mainly from those and from each other's, and r²SCAN's levels are set against HSE06's band edges, so the three aren't independent. Spin–orbit coupling is left out. Where an element has several sites, members may be on different ones. A value that isn't settled is left out, and the members' own records have further doubts. On 104 measured levels r²SCAN was 14% of the gap off on average, which passed our mark. It missed on 3d metals on a site and in Ge. On 105 measured levels HSE06 was 13% of the gap off on average, which passed our mark. It missed on 3d metals on a site, on interstitials and in Ge. On 98 measured levels DD-RSH-CAM was 16% of the gap off on average, which passed our mark. It missed on 3d metals on a site, on interstitials, in Ge, on single acceptors, on interstitial hydrogen and on 3d metals. The tests of the method as it's run here weren't blind: the calculation, and our rules for which values count, were refined after results on those cases had been seen, though nothing was fitted to them. In earlier blind tests against measurement, all three passed our mark on hydrogen and missed it on single donors, and r²SCAN passed it on 3d metals and missed it on single acceptors. In the tallies, a charge of 0 or two equal charges count as too close to tell."], "members": [{"member": "Li", "r²SCAN+rVV10": -2.0, "HSE06": -2.0, "DD-RSH-CAM": -2.0}, {"member": "Be", "r²SCAN+rVV10": -1.0, "HSE06": -1.0, "DD-RSH-CAM": -1.0}, {"member": "B", "r²SCAN+rVV10": 0.0, "HSE06": 0.0, "DD-RSH-CAM": 0.0}, {"member": "C", "r²SCAN+rVV10": 0.0, "HSE06": 0.0, "DD-RSH-CAM": 0.0}, {"member": "Mg", "r²SCAN+rVV10": -1.0, "HSE06": -1.0, "DD-RSH-CAM": -1.0}, {"member": "Al", "r²SCAN+rVV10": 0.0, "HSE06": 0.0, "DD-RSH-CAM": 0.0}, {"member": "Si", "r²SCAN+rVV10": -1.0, "HSE06": -1.0, "DD-RSH-CAM": -1.0}, {"member": "P", "r²SCAN+rVV10": 0.0, "HSE06": 0.0, "DD-RSH-CAM": 0.0}, {"member": "Ca", "r²SCAN+rVV10": -1.0, "HSE06": -1.0, "DD-RSH-CAM": -1.0}, {"member": "Sc", "r²SCAN+rVV10": 0.0, "HSE06": 0.0, "DD-RSH-CAM": 0.0}, {"member": "Ti", "r²SCAN+rVV10": 1.0, "HSE06": 0.0, "DD-RSH-CAM": 0.0}, {"member": "V", "r²SCAN+rVV10": -1.0}, {"member": "Mn", "r²SCAN+rVV10": -1.0}, {"member": "Fe", "r²SCAN+rVV10": -1.0}, {"member": "Co", "r²SCAN+rVV10": -1.0}, {"member": "Ni", "r²SCAN+rVV10": -1.0}, {"member": "Cu", "r²SCAN+rVV10": -2.0, "HSE06": -2.0, "DD-RSH-CAM": -2.0}, {"member": "Zn", "r²SCAN+rVV10": -1.0, "HSE06": -1.0, "DD-RSH-CAM": -1.0}, {"member": "Ga", "r²SCAN+rVV10": 0.0, "HSE06": 0.0, "DD-RSH-CAM": 0.0}, {"member": "Ge", "r²SCAN+rVV10": -1.0, "HSE06": -1.0, "DD-RSH-CAM": -1.0}, {"member": "As", "r²SCAN+rVV10": 0.0, "HSE06": 0.0, "DD-RSH-CAM": 0.0}, {"member": "Sr", "r²SCAN+rVV10": -1.0, "HSE06": -1.0, "DD-RSH-CAM": -1.0}, {"member": "Y", "r²SCAN+rVV10": 0.0, "HSE06": 0.0, "DD-RSH-CAM": 0.0}, {"member": "Zr", "r²SCAN+rVV10": 1.0, "HSE06": 1.0, "DD-RSH-CAM": 1.0}, {"member": "Nb", "r²SCAN+rVV10": 1.0, "HSE06": 0.0, "DD-RSH-CAM": 0.0}, {"member": "Mo", "r²SCAN+rVV10": 0.0, "HSE06": 0.0, "DD-RSH-CAM": 0.0}, {"member": "Ru", "r²SCAN+rVV10": -1.0, "HSE06": -1.0, "DD-RSH-CAM": -1.0}, {"member": "Rh", "r²SCAN+rVV10": 0.0, "HSE06": 0.0, "DD-RSH-CAM": 0.0}, {"member": "Pd", "r²SCAN+rVV10": -1.0, "HSE06": -1.0, "DD-RSH-CAM": -1.0}, {"member": "Ag", "r²SCAN+rVV10": -2.0, "HSE06": -2.0, "DD-RSH-CAM": -2.0}, {"member": "Cd", "r²SCAN+rVV10": -1.0, "HSE06": -1.0, "DD-RSH-CAM": -1.0}, {"member": "In", "r²SCAN+rVV10": 0.0, "DD-RSH-CAM": 0.0}, {"member": "Sn", "r²SCAN+rVV10": -1.0, "HSE06": -1.0, "DD-RSH-CAM": -1.0}, {"member": "Ba", "r²SCAN+rVV10": -1.0, "HSE06": -1.0, "DD-RSH-CAM": -1.0}, {"member": "La", "r²SCAN+rVV10": 0.0, "HSE06": 0.0, "DD-RSH-CAM": 0.0}, {"member": "Ce", "r²SCAN+rVV10": 0.0, "HSE06": 0.0, "DD-RSH-CAM": 0.0}, {"member": "Gd", "note": "Its 4f electrons are held in the core.", "r²SCAN+rVV10": 0.0, "HSE06": 0.0, "DD-RSH-CAM": 0.0}, {"member": "Er", "note": "Its 4f electrons are held in the core.", "r²SCAN+rVV10": 0.0, "HSE06": 0.0, "DD-RSH-CAM": 0.0}, {"member": "Hf", "r²SCAN+rVV10": 1.0, "HSE06": 1.0, "DD-RSH-CAM": 1.0}, {"member": "Ta", "r²SCAN+rVV10": 2.0, "HSE06": 2.0, "DD-RSH-CAM": 2.0}, {"member": "W", "r²SCAN+rVV10": 0.0, "HSE06": 0.0, "DD-RSH-CAM": 0.0}, {"member": "Re", "r²SCAN+rVV10": 1.0, "HSE06": 1.0, "DD-RSH-CAM": 1.0}, {"member": "Ir", "r²SCAN+rVV10": 0.0, "HSE06": 0.0, "DD-RSH-CAM": 0.0}, {"member": "Pt", "r²SCAN+rVV10": 1.0, "HSE06": 1.0, "DD-RSH-CAM": -1.0}, {"member": "Au", "r²SCAN+rVV10": -2.0}, {"member": "Pb", "r²SCAN+rVV10": -1.0, "HSE06": -1.0, "DD-RSH-CAM": -1.0}], "agreement": {"all methods": {"on_each_member's_sign": {"agree": 20, "disagree": 1, "too_close_to_tell": 19}, "on_each_pair's_order": {"agree": 484, "disagree": 19, "too_close_to_tell": 277}}, "DD-RSH-CAM against r²SCAN+rVV10": {"on_each_member's_sign": {"agree": 20, "disagree": 1, "too_close_to_tell": 19}, "on_each_pair's_order": {"agree": 484, "disagree": 17, "too_close_to_tell": 279}, "mean_difference": -0.1, "mean_absolute_difference_as_percent_of_the_mean_size": 14.8, "mean_absolute_difference_in_changes_between_members_as_percent_of_their_mean_size": 19.6}, "HSE06 against r²SCAN+rVV10": {"on_each_member's_sign": {"agree": 21, "disagree": 0, "too_close_to_tell": 18}, "on_each_pair's_order": {"agree": 493, "disagree": 0, "too_close_to_tell": 248}, "mean_difference": -0.0513, "mean_absolute_difference_as_percent_of_the_mean_size": 7.4, "mean_absolute_difference_in_changes_between_members_as_percent_of_their_mean_size": 10.0}}}, {"quantity": "the distance from the guest to its nearest atom at that charge, in Å", "methods_and_checks": ["It is VASP's, in the first supercell, after a search in PBEsol, and wasn't checked against measurement. Each functional relaxes from the last one's structure, and stops once it's predicted to gain under 8 meV more (16 in r²SCAN, after its first step), so distances may be a few hundredths of an Å off its own minimum, or still the last one's."], "members": [{"member": "Li", "r²SCAN+rVV10": 2.9}, {"member": "Be", "r²SCAN+rVV10": 2.4}, {"member": "B", "r²SCAN+rVV10": 2.17}, {"member": "C", "r²SCAN+rVV10": 2.09}, {"member": "Mg", "r²SCAN+rVV10": 2.92}, {"member": "Al", "r²SCAN+rVV10": 2.8}, {"member": "Si", "r²SCAN+rVV10": 2.78}, {"member": "P", "r²SCAN+rVV10": 2.63}, {"member": "Ca", "r²SCAN+rVV10": 3.12}, {"member": "Sc", "r²SCAN+rVV10": 2.96}, {"member": "Ti", "r²SCAN+rVV10": 2.82}, {"member": "V", "r²SCAN+rVV10": 2.84}, {"member": "Mn", "r²SCAN+rVV10": 2.89}, {"member": "Fe", "r²SCAN+rVV10": 2.75}, {"member": "Co", "r²SCAN+rVV10": 2.74}, {"member": "Ni", "r²SCAN+rVV10": 2.7}, {"member": "Cu", "r²SCAN+rVV10": 2.52}, {"member": "Zn", "r²SCAN+rVV10": 2.6}, {"member": "Ga", "r²SCAN+rVV10": 2.7}, {"member": "Ge", "r²SCAN+rVV10": 2.87}, {"member": "As", "r²SCAN+rVV10": 2.78}, {"member": "Sr", "r²SCAN+rVV10": 3.22}, {"member": "Y", "r²SCAN+rVV10": 3.09}, {"member": "Zr", "r²SCAN+rVV10": 2.94}, {"member": "Nb", "r²SCAN+rVV10": 2.81}, {"member": "Mo", "r²SCAN+rVV10": 2.82}, {"member": "Ru", "r²SCAN+rVV10": 2.67}, {"member": "Rh", "r²SCAN+rVV10": 2.7}, {"member": "Pd", "r²SCAN+rVV10": 2.7}, {"member": "Ag", "r²SCAN+rVV10": 2.74}, {"member": "Cd", "r²SCAN+rVV10": 2.93}, {"member": "In", "r²SCAN+rVV10": 2.93}, {"member": "Sn", "r²SCAN+rVV10": 3.05}, {"member": "Ba", "r²SCAN+rVV10": 3.32}, {"member": "La", "r²SCAN+rVV10": 3.2}, {"member": "Ce", "r²SCAN+rVV10": 3.16}, {"member": "Gd", "note": "Its 4f electrons are held in the core.", "r²SCAN+rVV10": 3.1}, {"member": "Er", "note": "Its 4f electrons are held in the core.", "r²SCAN+rVV10": 3.06}, {"member": "Hf", "r²SCAN+rVV10": 2.91}, {"member": "Ta", "r²SCAN+rVV10": 2.79}, {"member": "W", "r²SCAN+rVV10": 2.78}, {"member": "Re", "r²SCAN+rVV10": 2.74}, {"member": "Ir", "r²SCAN+rVV10": 2.7}, {"member": "Pt", "r²SCAN+rVV10": 2.74}, {"member": "Au", "r²SCAN+rVV10": 2.65}, {"member": "Pb", "r²SCAN+rVV10": 3.12}]}]}